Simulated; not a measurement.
{"formula": "SrRh3Si7", "space_group": "R-3c", "property": "orbital make-up of the electronic states", "method": {"name": "r²SCAN, with Löwdin's projections of the states", "program": "our DFT code", "known_error": "In our tests on 61 crystals, our DFT code and VASP agreed within 0.05 eV on a centre and 1 point on a share nine times in ten, but another choice of orbitals often changes a share by 10 to 60% of itself, and typically moves a centre by 0.1 eV, or by 0.3 for an early metal's d and 0.7 for a metal's p."}, "notes": ["Our DFT code projects the states on free atoms' orbitals, made orthogonal by Löwdin's method, and our own script averages over energy, so counts and shares are approximate.", "A shell's centre is the mean energy of the middle 80% of its filled states, over all its element's atoms, and its marks are the means around their 10% and 90% points. Its count includes its share of the bonds, so a formally empty shell has one too.", "Energies are from the Fermi level, and states are counted down to −12 eV, or −17 for Si 3p. A shell may have gaps between its marks, so its centre is a mean and needn't be a level. Weight in a distant band can pull a mark far out, and the centre too.", "Densities of states are of both spins, and are converged to about 5%, except beside narrow peaks and in dips. Those at the Fermi level are averaged over about 0.1 eV, so beside a steep edge they take in its tail.", "The rest of the states lies in shells that aren't named, such as most elements' outer s, or in no orbital, as between the atoms. Most metals' empty p shells aren't projected on, so their neighbours' counts and shares take in part of that weight.", "The empty d shell of Sr is projected on for the shares, and not for the counts.", "The d shell of Sr is wide enough to take in part of the neighbours' states, so its weight at the Fermi level can be too high."], "values": {"filled_shells": {"Rh 4d": {"electrons_per_atom": 8.4, "centre_eV": -3.33, "lower_mark_eV": -5.9, "upper_mark_eV": -1.6}, "Si 3p": {"electrons_per_atom": 2.7, "centre_eV": -4.14, "lower_mark_eV": -9.3, "upper_mark_eV": -0.8}}, "states_at_the_fermi_level_per_eV_per_atom": 0.26, "mean_states_per_eV_per_atom_in_ranges_from_the_fermi_level": {"−1.5 to 0 eV": 0.42, "−0.3 to 0 eV": 0.33, "0 to 0.3 eV": 0.17, "0 to 1.5 eV": 0.19}, "shares_at_the_fermi_level_percent": {"Si 3p": 53, "Rh 4d": 20, "Sr 4d": 9, "the rest": 18}, "states_at_the_fermi_level_per_eV_per_atom_of_its_element": {"Sr 4d": 0.25, "Rh 4d": 0.19, "Si 3p": 0.21}}, "structure": {"cell": {"a": 7.661, "c": 20.127}, "sites": [["Sr", "6b", 0, 0, 0], ["Rh", "18e", 0.3186, 0, 0.25], ["Si", "6a", 0, 0, 0.25], ["Si", "36f", 0.0114, 0.1991, 0.1381]], "relaxed_in": "r²SCAN", "starting_structure": "a guess, made by putting other elements into a known structure and scaling its cell"}, "ground_state": {"method": "r²SCAN", "program": "our DFT code", "energy_above_hull_meV_per_atom": 42, "magnetic_order": "none"}, "notes_on_the_results": {"notes": ["Within 1.5 eV of the Fermi level the density of states, per eV and atom and averaged over about 0.1 eV, is highest (0.62) at −1.30 eV. Within 1.5 eV of the Fermi level it is lowest (0.059) at +0.60 eV."]}, "run_times": {"this_property": ["Our DFT code, r²SCAN single point with density of states, 2 runs (22 atoms, 6×6×6 k-mesh, 11×11×11 k-mesh for the density of states): 28 to 68 s each on 16 vCPUs.", "Of these, the runs added for the analysis of the shells (methods run: r²SCAN) used 7.5 vCPU-minutes.", "Of these, the runs added for the analysis of the Fermi level (methods run: r²SCAN) used 18 vCPU-minutes.", "A calculation may also rest on runs that weren't added for it."]}}